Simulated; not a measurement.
{"material": "Pm-3m SrTl(111) on P6₃/mmc AgCoO₂(0001)", "family": "metals on semiconductors and insulators", "design": {"substrate": "AgCoO2", "film": "SrTl", "fit": 1}, "method": "One abrupt interface between two stoichiometric slabs in vacuum, at 0 K, with the film strained to the substrate. Indices are on the axes of each space group's standard setting. Each crystal was relaxed beforehand in r²SCAN+rVV10 in VASP. The learned potential PET-MAD ranked its faces and endings, and with D3 chose the arrangement, and but for magnetic metals and some other magnets set the film's thinning and inner displacements and each slab's far face, which DFT holds as they are. r²SCAN+rVV10 in our DFT code (PAW, 480 eV, dipole correction) relaxed up to 6 Å on each side of the interface, and the same atoms of each slab alone, for up to three pairs of endings. The values are those of the pair with the highest work of separation less the cost of its two cuts, which is the potential's less what the bare slabs gain in DFT. Band edges are those of the unstrained bulk crystals in HSE06, plus any spin–orbit shift from r²SCAN in VASP, lined up by the atoms' potentials in each slab's middle, and followed to the interface along any field there.", "check_against_measurements": {"summary": "The barriers were compared with published measurements on 249 pairs, whatever face was measured and with a pair's two barriers related by its measured gap, and were 0.45 eV off for electrons and 0.53 for holes (root mean square), with the largest misses on wide gaps. Their differences between two substrates under one metal beat predicting none, though for electrons only narrowly without the gaps of over 5 eV, but those between two metals on one substrate didn't: they were 0.44 eV off against 0.38, though 70% of those measured at 0.2 eV or more had the right sign. The works were compared with those of 62 pairs, mostly from liquid drops on ceramics or glass and then raised by 28% (the median by which the solid metals' calculated surface energies exceed their liquids' measured surface tensions), and were 0.76 J/m² too high on average, most of all on nitrides, SiC and diamond, and their differences were worse than predicting none (1.04 against 0.54 J/m²). The dipole is unchecked. Where two metals' barriers were calculated to differ by 0.65 eV or more, the measured difference was typically a third of that, so a ranking of metals is the calculation's, and may not hold in real contacts. The 25 electron barriers that were calculated at 0.6 eV or less, with 1.5 eV or more for holes, were 0.5 eV too low on average. About a fifth of the library was added after this comparison: most of its magnets, ordered alloys and semimetals, every crystal of over 24 atoms, and those with Pr, Nd or a noble gas. Eleven electron barriers with those metals, seven of them Cr's, were then 0.77 eV off, or 0.43 without Cr on BN, which was 2.2 eV too low. Three more were stopped unfinished.", "properties": {"electron barrier": {"bar": "missed, with an error in a change of substrate of 0.63 eV, against a bar of 0.40 and 1.31 for predicting no change", "least_change_taken_as_resolved": "0.65 eV"}, "hole barrier": {"bar": "missed, with an error in a change of substrate of 0.80 eV, against a bar of 0.40 and 1.71 for predicting no change", "least_change_taken_as_resolved": "0.8 eV"}}, "failed": {"a barrier's change between two metals on one substrate": "an error of 0.44 eV, against a bar of 0.40 and 0.38 for predicting no change", "work of separation": "an error in a change of 1.04 J/m², against a bar of 0.45 and 0.54 for predicting no change"}}, "known_limit": "Against measurements of liquid metals on crystals with a gap, this method's works of separation did worse than predicting no change. They are those of ideal, clean faces, and can be many times the measured ones, above all on diamond, SiC and nitrides.", "warnings": ["Nothing tests how far the two crystals would react in time, or whether this interface could be grown. Other faces, endings or oxygen contents can give very different values."], "caution": "Some of these results are doubtful; see the notes after them.", "substrate": {"formula": "AgCoO2", "space_group": "P6_3/mmc", "lattice_lengths_A": [2.853, 2.853, 12.242], "face": "(0001)", "cells_in_the_ending": 2, "outer_planes_before_relaxing": "Ag, O₂ at 2.1 Å", "on_the_relaxed_bare_face": "each element's outermost atom lies at a depth of 0.0 Å for Ag, 1.7 Å for O and 2.7 Å for Co", "hse06_gap_eV": 2.8, "r2scan_rvv10_gap_without_spin_orbit_coupling_eV": 1.12, "spin_orbit_coupling_included": true, "bare_ionisation_energy_eV": 5.27, "bare_electron_affinity_eV": 2.47}, "film": {"formula": "SrTl", "space_group": "Pm-3m", "lattice_lengths_A": [4.033, 4.033, 4.033], "face": "(111)", "cells_in_the_ending": 1, "outer_planes_before_relaxing": "Sr, Tl at 1.2 Å, Sr at 2.3 Å", "on_the_relaxed_bare_face": "each element's outermost atom lies at a depth of 0.0 Å for Sr and 1.1 Å for Tl", "note": "The lattice lengths are the unstrained crystal's, and the bare levels the strained film's.", "bare_work_function_eV": 2.49}, "fit": "1 cell of SrTl(111) on 4 of AgCoO₂(0001), with [01-1] along [1-210], in 28.2 Å² and 74 atoms; the film is strained by +0.0% and +0.0% in the plane and +0.2% along its normal", "values": {"electron_barrier_eV": 1.14, "hole_barrier_eV": 1.66, "work_of_separation_J_per_m2": 3.53, "shortest_distance_across_A": 2.39, "interface_dipole_eV": -1.11}, "standard_errors": {}, "definitions": {"electron_barrier_eV": "The substrate's conduction edge less the Fermi level.", "hole_barrier_eV": "The Fermi level less the substrate's valence edge.", "work_of_separation_J_per_m2": "The energy to part the interface into two relaxed slabs, with the film still strained.", "shortest_distance_across_A": "The shortest distance between an atom of the substrate and one of the film.", "interface_dipole_eV": "How far joining raises the film's levels against the substrate's, from where a common vacuum level puts them."}, "search": ["the learned potential PET-MAD, with D3's dispersion, relaxed 32 placings of 2 pairs of endings, and has a work of separation of 3.37 J/m² for this one", "AgCoO₂(0001) is made neutral by a partly filled outer plane, and ends, before relaxing and in 2 cells of its face, in Ag, O₂ at 2.1 Å", "SrTl ends, before relaxing and in one cell of its face, in Sr, Tl at 1.2 Å, Sr at 2.3 Å"], "other_endings": ["in the same DFT with SrTl ending in Tl, Sr at 1.2 Å, Tl at 2.3 Å, which ranks 1.09 J/m² behind: electron barrier 1.42 eV, hole barrier 1.38 eV, dipole −0.34 eV and work of separation 2.45 J/m², with a bare work function of 3.55 eV for SrTl and Tl–O nearest across (its joined cell's furthest atom, of Tl, moved 1.55 Å; less sure, for states deep in a bare slab's gap, a rearranged joined cell and a rearranged bare slab)"], "bonding": "shortest distance across 2.39 Å (Sr–O, the film's atom first); contacts within 1.17 times their covalent radii and 0.7 Å of both atoms' shortest: Sr–O 10.6 per nm² at 2.39–2.44 Å, Tl–Ag 7.1 per nm² at 2.74–2.87 Å, Sr–Ag 3.5 per nm² at 3.21 Å", "structure": {"cell_A": [[2.853, 4.941, 0.0], [-5.706, 0.0, 0.0], [0.0, 0.0, 50.4]], "symbols": "Ag O O Co Co O O Ag Ag O O Co Co O O Ag Ag O O Co Co O O Ag Ag O O Co Co O O Ag Ag O O Co Co O O Ag Ag O O Co Co O O Ag Ag O O Co Co O O Ag Ag O O Co Co O O Ag Tl Sr Tl Sr Tl Sr Tl Sr Tl Sr", "substrate_atoms": 64, "positions_from_the_learned_potential_A": [[-4.27, 0.67, 7.69], [-1.43, 4.15, 9.42], [-2.85, 1.62, 9.38], [-2.85, 0.0, 10.37], [-1.43, 2.48, 10.32], [-1.43, 0.84, 11.3], [-2.85, 3.28, 11.28], [-1.43, 0.82, 13.39], [-2.85, 3.29, 13.39], [-1.43, 0.82, 15.49], [-2.85, 3.29, 15.49], [-2.85, 0.0, 16.45], [-1.43, 2.47, 16.45], [-1.43, 4.12, 17.41], [-2.85, 1.65, 17.41], [-1.43, 4.12, 19.51], [-2.85, 1.65, 19.51], [-1.43, 4.12, 21.61], [-2.85, 1.65, 21.61], [-2.85, 0.0, 22.57], [-1.43, 2.47, 22.57], [-1.43, 0.82, 23.53], [-2.85, 3.29, 23.53], [-1.43, 0.82, 25.63], [-2.85, 3.29, 25.63], [-1.43, 0.83, 27.75], [-2.86, 3.3, 27.75], [-2.86, 0.01, 28.68], [-1.44, 2.47, 28.69], [-1.44, 4.13, 29.65], [-2.86, 1.65, 29.63], [-2.85, 1.81, 31.88], [-1.42, 0.67, 7.69], [1.43, 4.15, 9.42], [-0.0, 1.62, 9.38], [-0.0, 0.0, 10.37], [1.42, 2.48, 10.32], [-4.28, 0.84, 11.3], [-0.0, 3.28, 11.28], [-4.28, 0.82, 13.39], [-0.0, 3.29, 13.39], [-4.28, 0.82, 15.49], [-0.0, 3.29, 15.49], [0.0, 0.0, 16.45], [-4.28, 2.47, 16.45], [1.43, 4.12, 17.41], [-0.0, 1.65, 17.41], [1.43, 4.12, 19.51], [-0.0, 1.65, 19.51], [1.43, 4.12, 21.61], [-0.0, 1.65, 21.61], [0.0, 0.0, 22.57], [-4.28, 2.47, 22.57], [-4.28, 0.82, 23.53], [-0.0, 3.29, 23.53], [-4.28, 0.82, 25.63], [-0.0, 3.29, 25.63], [-4.29, 0.83, 27.75], [-0.0, 3.29, 27.75], [-0.0, 0.0, 28.69], [-4.28, 2.47, 28.69], [1.43, 4.13, 29.65], [-0.0, 1.65, 29.68], [-0.01, 0.3, 31.68], [0.02, 2.2, 42.71], [-2.83, 0.55, 41.91], [-2.83, 3.84, 40.94], [0.02, 2.19, 39.4], [-2.84, 0.54, 38.24], [-2.83, 3.87, 37.24], [0.02, 2.3, 35.83], [-2.84, 0.59, 34.81], [-2.84, 3.7, 33.94], [-0.0, 3.41, 31.42]], "relaxed_positions_A": [[-4.27, 0.67, 7.69], [-1.43, 4.15, 9.42], [-2.85, 1.62, 9.38], [-2.85, 0.0, 10.37], [-1.43, 2.48, 10.32], [-1.43, 0.84, 11.3], [-2.85, 3.28, 11.28], [-1.43, 0.82, 13.39], [-2.85, 3.29, 13.39], [-1.43, 0.82, 15.49], [-2.85, 3.29, 15.49], [-2.85, 0.0, 16.45], [-1.43, 2.47, 16.45], [-1.43, 4.12, 17.41], [-2.85, 1.65, 17.41], [-1.43, 4.12, 19.51], [-2.85, 1.65, 19.51], [-1.43, 4.12, 21.61], [-2.85, 1.65, 21.61], [-2.85, 0.0, 22.57], [-1.43, 2.47, 22.57], [-1.43, 0.82, 23.53], [-2.85, 3.29, 23.53], [-1.43, 0.82, 25.63], [-2.85, 3.29, 25.63], [-1.43, 0.82, 27.74], [-2.85, 3.29, 27.74], [-2.85, 0.01, 28.69], [-1.43, 2.47, 28.7], [-1.43, 4.13, 29.67], [-2.86, 1.64, 29.65], [-2.83, 1.8, 31.85], [-1.42, 0.67, 7.69], [1.43, 4.15, 9.42], [-0.0, 1.62, 9.38], [-0.0, 0.0, 10.37], [1.42, 2.48, 10.32], [-4.28, 0.84, 11.3], [-0.0, 3.28, 11.28], [-4.28, 0.82, 13.39], [0.0, 3.29, 13.39], [-4.28, 0.82, 15.49], [0.0, 3.29, 15.49], [0.0, 0.0, 16.45], [-4.28, 2.47, 16.45], [1.43, 4.12, 17.41], [0.0, 1.65, 17.41], [1.43, 4.12, 19.51], [0.0, 1.65, 19.51], [1.43, 4.12, 21.61], [0.0, 1.65, 21.61], [0.0, 0.0, 22.57], [-4.28, 2.47, 22.57], [-4.28, 0.82, 23.53], [0.0, 3.29, 23.53], [-4.28, 0.82, 25.63], [0.0, 3.29, 25.63], [-4.28, 0.82, 27.74], [-0.0, 3.29, 27.74], [-0.0, -0.0, 28.68], [-4.27, 2.47, 28.7], [1.43, 4.13, 29.67], [-0.0, 1.64, 29.69], [-0.01, 0.2, 31.62], [0.02, 2.26, 42.79], [-2.83, 0.61, 41.99], [-2.83, 3.9, 41.03], [0.02, 2.25, 39.48], [-2.83, 0.6, 38.32], [-2.83, 3.92, 37.3], [0.02, 2.34, 36.02], [-2.85, 0.61, 34.83], [-2.85, 3.73, 33.97], [0.0, 3.36, 31.42]], "largest_force_eV_per_A": 0.036}, "notes_on_the_results": {"warnings": ["The slab of AgCoO₂ carries a field, by which its levels are put 0.15 eV lower at the interface than in its middle. The values are less sure for that.", "Alone, the slab of AgCoO₂ has states deep in its gap, as a face that isn't fully reconstructed does. Its bare levels, the dipole and the work may therefore be far from a real surface's, and so may the line-up where the crystals hardly bond.", "The joined cell has rearranged, moving an atom of Ag in AgCoO₂ by 1.5 Å and an atom of Sr in SrTl by 1.6 Å, and another search could end elsewhere.", "The crystals have begun to react or mix, and the values include that. These atoms have lost at least half of their shortest bonds to their own crystal, and are bonded to the other: 1 Sr of SrTl (from Tl to O).", "Alone, the slab of AgCoO₂ has rearranged, moving an atom of Ag by 1.6 Å. Its bare levels are that slab's, and the work is measured against it.", "In the joined cell, through much of the slab of SrTl, some distances between neighbours have changed by about 0.3 Å beyond any strain, so it may no longer have the structure that is named."]}, "run_times": ["structure search with the learned potential PET-MAD and D3 (74 atoms): 161 s on 16 vCPUs (AMD EPYC).", "r²SCAN+rVV10 potentials and edges of a bulk crystal in our DFT code (8 atoms): 4 s on 16 vCPUs (AMD EPYC).", "HSE06 band edges of a bulk crystal in our DFT code (8 atoms): 9 s on 16 vCPUs (AMD EPYC).", "r²SCAN+rVV10 relaxation of a slab in our DFT code, 5 runs (10 to 74 atoms): 19 to 310 s each on 16 vCPUs (AMD EPYC, Intel Xeon).", "r²SCAN+rVV10 single point of a slab in our DFT code, 5 runs (10 to 74 atoms): 10 to 243 s each on 16 vCPUs (AMD EPYC, Intel Xeon)."]}